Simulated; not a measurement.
{"formula": "Fr2MgSe2", "space_group": "Ibam", "property": "Bader charges", "method": {"name": "r²SCAN+rVV10, with Bader's analysis of the density", "program": "our DFT code", "known_error": "In our tests on over 100 crystals, our DFT code's and VASP's mean charges of an element differed by 0.01 e in the median, and by about 0.3 e at most, in perchlorates, where our DFT code's match a calculation with all the electrons."}, "notes": ["A Bader charge is not an oxidation state: in a salt it's usually smaller, and in an alloy it also counts how the atoms share the space.", "Our own script averages the atoms' charges, and gives any maximum of the density on a bond between two like atoms of a non-metal or metalloid to those atoms.", "The values leave out spin–orbit coupling.", "The remaining notes are on the crystal's structure and ground state.", "Nearly all the compounds of Fr from which the hull is built are copies of like elements' compounds, so a missing competing phase is likelier than usual.", "The gap in r²SCAN+rVV10 is typically 20 to 30% too narrow, by our tests."], "values": {"mean_charges_e": {"Fr": 0.77, "Mg": 1.63, "Se": -1.59}, "mean_basin_volumes_Å3": {"Fr": 45.0, "Mg": 6.6, "Se": 46.5}}, "structure": {"cell": {"a": 7.675, "b": 14.605, "c": 6.799}, "sites": [["Fr", "8j", 0.1586, 0.3492, 0], ["Mg", "4a", 0, 0, 0.25], ["Se", "8j", 0.1792, 0.096, 0]], "relaxed_in": "r²SCAN+rVV10", "starting_structure": "a guess, made by putting other elements into another crystal's structure, with its cell estimated from like compounds, by learned potentials and a fit to DFT's volumes"}, "ground_state": {"method": "r²SCAN+rVV10", "program": "our DFT code", "energy_above_hull_meV_per_atom": 0, "magnetic_order": "none"}, "run_times": {"this_property": ["Our DFT code, r²SCAN+rVV10 single point with Bader charges (10 atoms, 120 k-points): 81 s on 4 vCPUs (Intel Xeon)."]}}